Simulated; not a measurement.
{"formula": "ThPa3O8", "space_group": "R-3m", "property": "magnetic ordering temperature, exchange couplings and magnons", "method": {"name": "r²SCAN linear response, with a classical Monte Carlo", "program": "The DFT code and UppASD 6.0.2", "known_error": "Our tests had too few crystals with such spins to give its error, but a weak ferromagnet's temperature can be over ten times too high."}, "notes": ["These values belong to the calculated collinear order, which may well not be the real one, and another order would have others.", "The spins are turned slightly, with all the electrons free to relax, and the energy is mapped on E = −Σ J e·e over pairs of unit vectors, so a positive J favours parallel spins.", "The response is on a k-mesh of 675 points, with 132 empty bands and a smearing of 0.1 eV.", "The Curie–Weiss temperature is much rougher than an ordering temperature, and can have the wrong sign where couplings compete.", "An element's sites are numbered as they come in the structure.", "The remaining notes are on the crystal's structure and ground state.", "Few compounds of Pa have been made, so a missing competing phase is likelier than usual.", "A partly filled 5f shell has several states in r²SCAN, and a calculation can end in one that is up to 0.1 eV per atom above the lowest, with another gap and another ranking of the magnetic orders.", "r²SCAN can give a metal moments that are too large, or that the real one lacks, and can choose the wrong order."], "caution": "Some of these results are doubtful; see the notes after them.", "values": {"curie_temperature_K": null}, "structure": {"cell": {"a": 3.89, "c": 38.158}, "sites": [["Th", "3a", 0, 0, 0], ["Pa", "3b", 0, 0, 0.5], ["Pa", "6c", 0, 0, 0.2491], ["O", "6c", 0, 0, 0.0643], ["O", "6c", 0, 0, 0.1876], ["O", "6c", 0, 0, 0.3114], ["O", "6c", 0, 0, 0.4379]], "relaxed_in": "r²SCAN", "starting_structure": "a guess, made by putting other elements into another crystal's structure, and relaxing or resizing it with learned potentials"}, "ground_state": {"method": "r²SCAN", "program": "dft", "energy_above_hull_meV_per_atom": 14, "magnetic_order": "ferromagnetic", "kind_of_order_is_decided_in_this_method": false}, "notes_on_the_results": {"notes": ["Because of the f moments of Pa, none of the figures below is given as a value.", "An oxide or a halide without a gap is often a false metal, whose couplings can be far from the real crystal's.", "In this calculation it is a metal. Its spins are Pa1 1.00 and Pa2 0.99 μB, with what they induce around them. Spin–orbit coupling is left out, and the functional describes the f moments of Pa badly, so what follows may be far from the truth.", "The chief couplings in meV, each with the first atom's number of such neighbours: Pa1–Pa2 +10.2 (6 at 3.87 Å), −2.9 (6 at 5.48 Å), −1.0 (12 at 6.72 Å); Pa1–Pa1 +1.1 (6 at 3.89 Å); Pa2–Pa2 +18.4 (6 at 3.89 Å), −3.4 (6 at 6.74 Å), +0.31 (3 at 6.81 Å). They are chosen by strength, number and nearness, and the strongest left out is Pa1–Pa1 −1.1 (6 at 6.74 Å).", "All of one atom's couplings add up to: Pa1 +31.7, Pa2 +107 meV. The model fades them out between 7 and 14 Å, and each sum is of the faded ones, though the chief couplings are given whole.", "This order isn't quite stable in the model, but cooling it in UppASD finds nothing that is lower by a thousandth of its energy.", "In a classical Monte Carlo (UppASD) it orders at 181 K, against 372 K in mean field. In two directions or three the order has next to no stiffness against a slow twist, since its couplings are weak there, or cancel. The Monte Carlo's figure then rests on what little holds the order together, and on the shape of the sample that was simulated, so it isn't given as a value. Whether and where the real crystal orders would also depend on quantum fluctuations and on the anisotropy, which is left out. The Curie–Weiss temperature is +315 K.", "Magnons, by UppASD's linear spin-wave theory without anisotropy: their band is 367 meV wide, and the long waves depend too much on distant couplings to be settled. The higher magnons would be broadened by the electrons' spin flips. The model holds these small moments at a fixed size, so its magnons may be far off.", "The remaining notes are on the crystal's structure and ground state.", "The ground state's moments on protactinium are the spins alone, without the orbital moments that spin–orbit coupling brings. The real moments on protactinium, and their order, may be quite different, or they may vanish.", "The magnetic order is undecided, since the lowest states are too close to rank with confidence.", "r²SCAN puts the filled 5f levels of protactinium too high and the empty ones too low, which can close a gap, and then makes its magnetic order unreliable. Such salts are usually insulators, so the real crystal may well have a gap.", "Spin–orbit coupling takes the ground state's density of states at the Fermi level from 0.44 to 0.77 per eV per atom. So large a change may come from a sharp peak, and is then unreliable.", "Spin–orbit coupling takes the ground state's largest spin moment from 0.72 to 0.39 μB."]}, "run_times": {"this_property": ["r²SCAN single point (12 atoms, 98 k-points, spin-polarised, light settings): 41 s on 4 vCPUs (Intel Xeon).", "r²SCAN single point with exchange couplings (12 atoms, 675 k-points, spin-polarised): 40 min on 16 vCPUs (Intel Xeon).", "UppASD, classical Heisenberg Monte Carlo temperature scan with the model's ground state and spin waves (3 spins and 281 couplings per cell, supercells of some thousands of spins): 23 s on 16 vCPUs (Intel Xeon).", "Together these used 11 vCPU-hours."]}}